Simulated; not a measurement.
{"material": "P6₃/mmc Cd(0001) on P4/nmm PrOI(001)", "family": "metals on semiconductors and insulators", "design": {"substrate": "PrOI", "film": "Cd", "fit": 1}, "method": "One abrupt interface between two stoichiometric slabs in vacuum, at 0 K, with the film strained to the substrate. Indices are on the axes of each space group's standard setting. Each crystal was relaxed beforehand in r²SCAN+rVV10 in VASP. The learned potential PET-MAD ranked its faces and endings, and with D3 chose the arrangement, and but for magnetic metals and some other magnets set the film's thinning and inner displacements and each slab's far face, which DFT holds as they are. r²SCAN+rVV10 in our DFT code (PAW, 480 eV, dipole correction) relaxed up to 6 Å on each side of the interface, and the same atoms of each slab alone, for up to three pairs of endings. The values are those of the pair with the highest work of separation less the cost of its two cuts, which is the potential's less what the bare slabs gain in DFT. Band edges are those of the unstrained bulk crystals in HSE06, plus any spin–orbit shift from r²SCAN in VASP, lined up by the atoms' potentials in each slab's middle, and followed to the interface along any field there.", "check_against_measurements": {"summary": "The barriers were compared with published measurements on 249 pairs, whatever face was measured and with a pair's two barriers related by its measured gap, and were 0.45 eV off for electrons and 0.53 for holes (root mean square), with the largest misses on wide gaps. Their differences between two substrates under one metal beat predicting none, though for electrons only narrowly without the gaps of over 5 eV, but those between two metals on one substrate didn't: they were 0.44 eV off against 0.38, though 70% of those measured at 0.2 eV or more had the right sign. The works were compared with those of 62 pairs, mostly from liquid drops on ceramics or glass and then raised by 28% (the median by which the solid metals' calculated surface energies exceed their liquids' measured surface tensions), and were 0.76 J/m² too high on average, most of all on nitrides, SiC and diamond, and their differences were worse than predicting none (1.04 against 0.54 J/m²). The dipole is unchecked. Where two metals' barriers were calculated to differ by 0.65 eV or more, the measured difference was typically a third of that, so a ranking of metals is the calculation's, and may not hold in real contacts. The 25 electron barriers that were calculated at 0.6 eV or less, with 1.5 eV or more for holes, were 0.5 eV too low on average. About a fifth of the library was added after this comparison: most of its magnets, ordered alloys and semimetals, every crystal of over 24 atoms, and those with Pr, Nd or a noble gas. Eleven electron barriers with those metals, seven of them Cr's, were then 0.77 eV off, or 0.43 without Cr on BN, which was 2.2 eV too low. Three more were stopped unfinished.", "properties": {"electron barrier": {"bar": "missed, with an error in a change of substrate of 0.63 eV, against a bar of 0.40 and 1.31 for predicting no change", "least_change_taken_as_resolved": "0.65 eV"}, "hole barrier": {"bar": "missed, with an error in a change of substrate of 0.80 eV, against a bar of 0.40 and 1.71 for predicting no change", "least_change_taken_as_resolved": "0.8 eV"}}, "failed": {"a barrier's change between two metals on one substrate": "an error of 0.44 eV, against a bar of 0.40 and 0.38 for predicting no change", "work of separation": "an error in a change of 1.04 J/m², against a bar of 0.45 and 0.54 for predicting no change"}}, "known_limit": "Against measurements of liquid metals on crystals with a gap, this method's works of separation did worse than predicting no change. They are those of ideal, clean faces, and can be many times the measured ones, above all on diamond, SiC and nitrides.", "warnings": ["The 4f electrons of Pr are held in the core, as for a trivalent atom, by pslibrary's PAW files with an added f projector that was set by agreement with VASP.", "In real PrOI, 4f levels can lie inside this gap, which may then be narrower by over 1 eV, with a higher valence edge, and neither code has them.", "Nothing tests how far the two crystals would react in time, or whether this interface could be grown. Other faces, endings or oxygen contents can give very different values."], "substrate": {"formula": "PrOI", "space_group": "P4/nmm", "lattice_lengths_A": [4.105, 4.105, 9.232], "face": "(001)", "cells_in_the_ending": 1, "outer_planes_before_relaxing": "I, Pr at 1.9 Å", "on_the_relaxed_bare_face": "each element's outermost atom lies at a depth of 0.0 Å for I, 1.9 Å for Pr and 3.1 Å for O", "hse06_gap_eV": 4.32, "r2scan_rvv10_gap_without_spin_orbit_coupling_eV": 4.03, "spin_orbit_coupling_included": true, "bare_ionisation_energy_eV": 6.76, "bare_electron_affinity_eV": 2.44}, "film": {"formula": "Cd", "space_group": "P6_3/mmc", "lattice_lengths_A": [2.981, 2.981, 5.549], "face": "(0001)", "cells_in_the_ending": 1, "outer_planes_before_relaxing": "Cd, Cd at 2.8 Å", "note": "The lattice lengths are the unstrained crystal's, and the bare levels the strained film's.", "bare_work_function_eV": 3.98}, "fit": "15 cells of Cd(0001) on 7 of PrOI(001), with [1-210] along [120], in 117.9 Å² and 159 atoms; the film is strained by +3.0% and −0.9% in the plane and −2.7% along its normal", "values": {"electron_barrier_eV": 1.31, "hole_barrier_eV": 3.01, "work_of_separation_J_per_m2": 0.27, "shortest_distance_across_A": 3.66, "interface_dipole_eV": 0.24}, "standard_errors": {}, "definitions": {"electron_barrier_eV": "The substrate's conduction edge less the Fermi level.", "hole_barrier_eV": "The Fermi level less the substrate's valence edge.", "work_of_separation_J_per_m2": "The energy to part the interface into two relaxed slabs, with the film still strained.", "shortest_distance_across_A": "The shortest distance between an atom of the substrate and one of the film.", "interface_dipole_eV": "How far joining raises the film's levels against the substrate's, from where a common vacuum level puts them."}, "search": ["the learned potential PET-MAD, with D3's dispersion, relaxed 32 placings, and has a work of separation of 0.35 J/m² for this one", "PrOI ends, before relaxing and in one cell of its face, in I, Pr at 1.9 Å", "Cd ends, before relaxing and in one cell of its face, in Cd, Cd at 2.8 Å", "the potential has no spin, and was given La in place of Pr"], "other_endings": [], "bonding": "shortest distance across 3.66 Å (Cd–I, the film's atom first); contacts within 1.17 times their covalent radii and 0.7 Å of both atoms' shortest: none", "structure": {"cell_A": [[4.105, 8.209, 0.0], [-12.314, 4.105, 0.0], [0.0, 0.0, 43.2]], "symbols": "I Pr O O Pr I I Pr O O Pr I I Pr O O Pr I I Pr O O Pr I I Pr O O Pr I I Pr O O Pr I I Pr O O Pr I I Pr O O Pr I I Pr O O Pr I I Pr O O Pr I I Pr O O Pr I I Pr O O Pr I I Pr O O Pr I I Pr O O Pr I Cd Cd Cd Cd Cd Cd Cd Cd Cd Cd Cd Cd Cd Cd Cd Cd Cd Cd Cd Cd Cd Cd Cd Cd Cd Cd Cd Cd Cd Cd Cd Cd Cd Cd Cd Cd Cd Cd Cd Cd Cd Cd Cd Cd Cd Cd Cd Cd Cd Cd Cd Cd Cd Cd Cd Cd Cd Cd Cd Cd Cd Cd Cd Cd Cd Cd Cd Cd Cd Cd Cd Cd Cd Cd Cd", "substrate_atoms": 84, "positions_from_the_learned_potential_A": [[-6.15, 4.1, 6.64], [-8.21, 6.15, 8.58], [-8.2, 4.1, 9.79], [-6.15, 6.15, 9.79], [-6.16, 4.1, 11.01], [-8.21, 6.16, 12.88], [-6.16, 4.1, 16.01], [-8.21, 6.16, 17.89], [-8.21, 4.11, 19.12], [-6.15, 6.16, 19.12], [-6.16, 4.1, 20.31], [-8.2, 6.16, 22.26], [-6.15, 8.21, 6.64], [-8.21, 10.26, 8.58], [-8.2, 8.21, 9.79], [-6.15, 10.26, 9.79], [-6.16, 8.21, 11.01], [-8.21, 10.26, 12.88], [-6.16, 8.21, 16.01], [-8.21, 10.26, 17.89], [-8.21, 8.21, 19.11], [-6.15, 10.26, 19.12], [-6.16, 8.21, 20.3], [-8.21, 10.25, 22.26], [-2.05, 4.1, 6.64], [-4.1, 6.15, 8.58], [-4.1, 4.1, 9.79], [-2.05, 6.15, 9.79], [-2.05, 4.1, 11.01], [-4.1, 6.16, 12.88], [-2.05, 4.1, 16.01], [-4.1, 6.16, 17.89], [-4.1, 4.1, 19.12], [-2.05, 6.16, 19.12], [-2.05, 4.11, 20.31], [-4.1, 6.17, 22.27], [-2.05, 8.21, 6.64], [-4.1, 10.26, 8.58], [-4.1, 8.21, 9.79], [-2.05, 10.26, 9.79], [-2.05, 8.21, 11.01], [-4.1, 10.26, 12.88], [-2.05, 8.21, 16.01], [-4.1, 10.26, 17.89], [-4.1, 8.21, 19.12], [-2.05, 10.26, 19.12], [-2.05, 8.21, 20.3], [-4.11, 10.26, 22.27], [-10.26, 4.1, 6.64], [0.0, 2.05, 8.58], [-12.31, 4.1, 9.79], [-10.26, 6.15, 9.79], [-10.26, 4.1, 11.01], [0.0, 2.05, 12.88], [-10.26, 4.1, 16.01], [0.0, 2.05, 17.89], [-8.21, 12.31, 19.12], [-10.26, 6.16, 19.12], [-10.26, 4.11, 20.31], [-0.0, 2.05, 22.26], [-10.26, 8.21, 6.64], [0.0, 6.15, 8.58], [0.0, 4.1, 9.79], [2.06, 6.15, 9.79], [2.05, 4.1, 11.01], [0.0, 6.16, 12.88], [2.05, 4.1, 16.01], [0.0, 6.16, 17.89], [0.0, 4.1, 19.12], [2.05, 6.16, 19.12], [2.05, 4.11, 20.3], [0.0, 6.16, 22.27], [2.05, 8.21, 6.64], [-4.1, 2.05, 8.58], [0.0, 8.21, 9.79], [-2.05, 2.05, 9.79], [2.05, 8.21, 11.01], [-4.1, 2.05, 12.88], [2.05, 8.21, 16.01], [-4.1, 2.05, 17.89], [0.0, 8.21, 19.12], [-2.05, 2.05, 19.12], [2.05, 8.21, 20.3], [-4.1, 2.05, 22.26], [-4.24, 6.95, 36.56], [-5.74, 7.69, 33.8], [-4.23, 6.95, 31.14], [-5.74, 7.69, 28.5], [-4.23, 6.95, 25.65], [-7.25, 6.68, 36.56], [-8.75, 7.41, 33.8], [-7.24, 6.67, 31.14], [-8.74, 7.42, 28.47], [-7.22, 6.67, 25.65], [0.41, 4.76, 36.56], [-1.09, 5.5, 33.8], [0.43, 4.76, 31.14], [-1.09, 5.5, 28.48], [0.43, 4.75, 25.7], [-2.6, 4.49, 36.56], [-4.1, 5.22, 33.8], [-2.58, 4.48, 31.14], [-4.09, 5.23, 28.44], [-2.58, 4.47, 25.69], [-5.61, 4.21, 36.56], [-7.11, 4.95, 33.8], [-5.59, 4.21, 31.14], [-7.11, 4.96, 28.49], [-5.61, 4.2, 25.72], [-8.62, 3.94, 36.56], [-10.12, 4.68, 33.8], [-8.6, 3.94, 31.14], [-10.11, 4.68, 28.51], [-8.61, 3.93, 25.7], [-10.26, 6.4, 36.56], [0.55, 3.03, 33.8], [-10.25, 6.4, 31.14], [0.56, 3.04, 28.46], [-10.25, 6.4, 25.7], [-0.96, 2.02, 36.56], [-2.46, 2.76, 33.8], [-0.94, 2.02, 31.14], [-2.45, 2.76, 28.48], [-0.96, 2.01, 25.65], [-3.97, 1.75, 36.56], [-5.47, 2.49, 33.8], [-3.95, 1.75, 31.14], [-5.46, 2.49, 28.48], [-3.95, 1.74, 25.64], [-2.88, 9.69, 36.56], [-4.37, 10.42, 33.8], [-2.86, 9.68, 31.14], [-4.37, 10.42, 28.46], [-2.85, 9.67, 25.67], [-5.89, 9.41, 36.56], [-7.38, 10.15, 33.8], [-5.87, 9.41, 31.14], [-7.38, 10.15, 28.46], [-5.88, 9.4, 25.71], [-7.53, 11.87, 36.56], [-0.82, 0.3, 33.8], [-7.51, 11.87, 31.14], [-0.81, 0.31, 28.48], [-7.5, 11.88, 25.69], [1.78, 7.5, 36.56], [0.28, 8.23, 33.8], [1.79, 7.49, 31.14], [0.29, 8.24, 28.46], [1.8, 7.49, 25.7], [-1.23, 7.22, 36.56], [-2.73, 7.96, 33.8], [-1.22, 7.22, 31.14], [-2.72, 7.96, 28.49], [-1.23, 7.22, 25.69], [-8.9, 9.14, 36.56], [1.92, 5.77, 33.8], [-8.88, 9.13, 31.14], [1.92, 5.77, 28.48], [-8.89, 9.12, 25.66]], "relaxed_positions_A": [[-6.15, 4.1, 6.64], [-8.21, 6.15, 8.58], [-8.2, 4.1, 9.79], [-6.15, 6.15, 9.79], [-6.16, 4.1, 11.01], [-8.21, 6.16, 12.88], [-6.16, 4.1, 16.01], [-8.21, 6.16, 17.89], [-8.21, 4.1, 19.06], [-6.16, 6.16, 19.06], [-6.16, 4.1, 20.25], [-8.21, 6.16, 22.12], [-6.15, 8.21, 6.64], [-8.21, 10.26, 8.58], [-8.2, 8.21, 9.79], [-6.15, 10.26, 9.79], [-6.16, 8.21, 11.01], [-8.21, 10.26, 12.88], [-6.16, 8.21, 16.01], [-8.21, 10.26, 17.89], [-8.21, 8.21, 19.06], [-6.16, 10.26, 19.06], [-6.16, 8.21, 20.25], [-8.21, 10.26, 22.13], [-2.05, 4.1, 6.64], [-4.1, 6.15, 8.58], [-4.1, 4.1, 9.79], [-2.05, 6.15, 9.79], [-2.05, 4.1, 11.01], [-4.1, 6.16, 12.88], [-2.05, 4.1, 16.01], [-4.1, 6.16, 17.89], [-4.1, 4.1, 19.07], [-2.05, 6.16, 19.06], [-2.05, 4.1, 20.25], [-4.1, 6.16, 22.12], [-2.05, 8.21, 6.64], [-4.1, 10.26, 8.58], [-4.1, 8.21, 9.79], [-2.05, 10.26, 9.79], [-2.05, 8.21, 11.01], [-4.1, 10.26, 12.88], [-2.05, 8.21, 16.01], [-4.1, 10.26, 17.89], [-4.1, 8.21, 19.06], [-2.05, 10.26, 19.06], [-2.05, 8.21, 20.25], [-4.1, 10.26, 22.13], [-10.26, 4.1, 6.64], [0.0, 2.05, 8.58], [-12.31, 4.1, 9.79], [-10.26, 6.15, 9.79], [-10.26, 4.1, 11.01], [0.0, 2.05, 12.88], [-10.26, 4.1, 16.01], [0.0, 2.05, 17.89], [-8.21, 12.31, 19.06], [-10.26, 6.16, 19.07], [-10.26, 4.1, 20.25], [-0.0, 2.05, 22.12], [-10.26, 8.21, 6.64], [0.0, 6.15, 8.58], [0.0, 4.1, 9.79], [2.06, 6.15, 9.79], [2.05, 4.1, 11.01], [0.0, 6.16, 12.88], [2.05, 4.1, 16.01], [0.0, 6.16, 17.89], [0.0, 4.1, 19.06], [2.05, 6.16, 19.06], [2.05, 4.11, 20.25], [0.0, 6.16, 22.13], [2.05, 8.21, 6.64], [-4.1, 2.05, 8.58], [0.0, 8.21, 9.79], [-2.05, 2.05, 9.79], [2.05, 8.21, 11.01], [-4.1, 2.05, 12.88], [2.05, 8.21, 16.01], [-4.1, 2.05, 17.89], [-0.0, 8.21, 19.06], [-2.05, 2.05, 19.06], [2.05, 8.21, 20.25], [-4.1, 2.05, 22.12], [-4.24, 6.95, 36.54], [-5.74, 7.69, 33.78], [-4.22, 6.95, 31.12], [-5.74, 7.69, 28.5], [-4.22, 6.95, 25.78], [-7.25, 6.68, 36.54], [-8.75, 7.42, 33.78], [-7.23, 6.68, 31.12], [-8.75, 7.42, 28.48], [-7.23, 6.67, 25.79], [0.41, 4.77, 36.54], [-1.08, 5.5, 33.78], [0.43, 4.76, 31.12], [-1.09, 5.5, 28.49], [0.43, 4.75, 25.79], [-2.6, 4.49, 36.54], [-4.1, 5.23, 33.78], [-2.58, 4.49, 31.12], [-4.1, 5.23, 28.47], [-2.58, 4.48, 25.79], [-5.61, 4.22, 36.54], [-7.11, 4.96, 33.78], [-5.59, 4.21, 31.12], [-7.11, 4.96, 28.49], [-5.6, 4.21, 25.79], [-8.62, 3.94, 36.54], [-10.12, 4.68, 33.78], [-8.6, 3.94, 31.12], [-10.12, 4.68, 28.5], [-8.61, 3.93, 25.79], [-10.26, 6.41, 36.54], [0.56, 3.04, 33.78], [-10.24, 6.4, 31.12], [0.55, 3.04, 28.48], [-10.24, 6.4, 25.81], [-0.95, 2.03, 36.54], [-2.45, 2.77, 33.78], [-0.94, 2.02, 31.12], [-2.46, 2.77, 28.49], [-0.95, 2.02, 25.78], [-3.96, 1.76, 36.54], [-5.46, 2.49, 33.78], [-3.95, 1.75, 31.12], [-5.47, 2.49, 28.49], [-3.95, 1.74, 25.77], [-2.87, 9.69, 36.54], [-4.37, 10.43, 33.78], [-2.85, 9.69, 31.12], [-4.37, 10.43, 28.47], [-2.85, 9.68, 25.8], [-5.88, 9.42, 36.54], [-7.38, 10.15, 33.78], [-5.86, 9.41, 31.12], [-7.39, 10.15, 28.48], [-5.87, 9.4, 25.8], [-7.52, 11.88, 36.54], [-0.81, 0.3, 33.78], [-7.5, 11.88, 31.12], [-0.82, 0.3, 28.49], [-7.5, 11.87, 25.79], [1.78, 7.5, 36.54], [0.28, 8.24, 33.78], [1.8, 7.5, 31.12], [0.28, 8.24, 28.48], [1.8, 7.49, 25.8], [-1.23, 7.23, 36.54], [-2.73, 7.97, 33.78], [-1.21, 7.22, 31.12], [-2.73, 7.97, 28.5], [-1.22, 7.22, 25.8], [-8.89, 9.14, 36.54], [1.93, 5.78, 33.78], [-8.87, 9.14, 31.12], [1.92, 5.78, 28.49], [-8.88, 9.13, 25.78]], "largest_force_eV_per_A": 0.031}, "run_times": ["structure search with the learned potential PET-MAD and D3 (159 atoms): 106 s on 16 vCPUs (AMD EPYC).", "r²SCAN+rVV10 potentials and edges of a bulk crystal in our DFT code (6 atoms): 8 s on 16 vCPUs (Intel Xeon).", "HSE06 band edges of a bulk crystal in our DFT code (6 atoms): 26 s on 16 vCPUs (AMD EPYC).", "r²SCAN+rVV10 relaxation of a slab in our DFT code, 3 runs (75 to 159 atoms): 133 to 1,080 s each on 16 vCPUs (Intel Xeon).", "r²SCAN+rVV10 single point of a slab in our DFT code (159 atoms): 693 s on 60 vCPUs (Intel Xeon).", "r²SCAN+rVV10 single point of a slab in our DFT code, 2 runs (75 to 84 atoms): 84 to 235 s each on 16 vCPUs (Intel Xeon)."]}